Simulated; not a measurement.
{"material": "F-43m ZnSe(110) on C2/m Gd₃BiO₃(100)", "family": "junctions of semiconductors and insulators", "design": {"substrate": "Gd3BiO3", "film": "ZnSe", "fit": 1}, "method": "One abrupt interface between two stoichiometric slabs in vacuum, at 0 K, with the film strained to the substrate. Indices are on the axes of each space group's standard setting. Each crystal was relaxed beforehand in r²SCAN+rVV10 in VASP. The learned potential PET-MAD ranked its faces and endings, and with D3 chose the arrangement, and but for magnetic metals and some other magnets set the film's thinning and inner displacements and each slab's far face, which DFT holds as they are. r²SCAN+rVV10 in our DFT code (PAW, 480 eV, dipole correction) relaxed up to 6 Å on each side of the interface, and the same atoms of each slab alone, for up to three pairs of endings. The values are those of the pair with the highest work of separation less the cost of its two cuts, which is the potential's less what the bare slabs gain in DFT. Band edges are those of the unstrained bulk crystals in HSE06, plus any spin–orbit shift from r²SCAN in VASP, lined up by the atoms' potentials in each slab's middle, and followed to the interface along any field there.", "check_against_measurements": {"summary": "The valence offsets were compared with published measurements on 103 pairs, whatever face was measured, and the conduction offsets on 40, many of them derived from measured gaps. They were 0.91 and 0.93 eV off (root mean square). Half of the valence offsets were within 0.38 eV, but 19 missed by over 1 eV, and the worst by 3.9 eV. Sorted afterwards, those with a face that is said to be made neutral by a partly filled plane, or with a warning of a field, did no better than predicting no change, and those with a gap of over 6 eV were about 1.2 eV off. The work and the dipole are unchecked. About a fifth of the library was added after this comparison: most of its magnets, ordered alloys and semimetals, every crystal of over 24 atoms, and those with Pr, Nd or a noble gas.", "properties": {"valence offset": {"bar": "missed, with a mean error in a change of 0.92 eV, against a bar of 0.35 and 1.76 for predicting no change", "least_change_taken_as_resolved": "0.95 eV"}, "conduction offset": {"bar": "missed, with a mean error in a change of 0.70 eV, against a bar of 0.35 and 1.42 for predicting no change", "least_change_taken_as_resolved": "0.95 eV"}}}, "known_limit": "Where our DFT code holds a lanthanide's 4f shell in the core, it uses pslibrary's PAW files with an added f projector. That projector was set by agreement with VASP, so a repeat in VASP isn't wholly independent. Our DFT code often warns that a k-mesh, which is shifted off Γ, lacks the crystal's symmetry. For 107 bulk crystals with that warning, the HSE06 gaps were within 0.1 eV of VASP's. Its effect on the slabs is untested.", "warnings": ["Spin–orbit coupling may close or invert Gd₃BiO₃'s gap, which these edges don't allow for, so they may be out by a few tenths of an eV.", "The 4f electrons of Gd are held in the core, as for a trivalent atom, by pslibrary's PAW files with an added f projector that was set by agreement with VASP.", "Nothing tests how far the two crystals would react in time, or whether this interface could be grown. Other faces, endings or oxygen contents can give very different values."], "caution": "Some of these results are doubtful; see the notes after them.", "substrate": {"formula": "Gd3BiO3", "space_group": "C2/m", "lattice_lengths_A": [13.196, 3.935, 11.794], "face": "(100)", "cells_in_the_ending": 1, "outer_planes_before_relaxing": "O, Gd₂Bi at 0.7 Å, GdO at 1.1 Å, O at 1.5 Å", "on_the_relaxed_bare_face": "each element's outermost atom lies at a depth of 0.0 Å for O, 0.4 Å for Bi and 0.7 Å for Gd", "hse06_gap_eV": 0.62, "r2scan_rvv10_gap_without_spin_orbit_coupling_eV": 0.48, "spin_orbit_coupling_included": true, "bare_ionisation_energy_eV": 2.57, "bare_electron_affinity_eV": 1.95}, "film": {"formula": "ZnSe", "space_group": "F-43m", "lattice_lengths_A": [5.645, 5.645, 5.645], "face": "(110)", "cells_in_the_ending": 1, "outer_planes_before_relaxing": "ZnSe, ZnSe at 2.0 Å", "on_the_relaxed_bare_face": "each element's outermost atom lies at a depth of 0.0 Å for Se and 0.6 Å for Zn", "note": "The lattice lengths are the unstrained crystal's, and the bare levels the strained film's.", "hse06_gap_eV": 2.34, "r2scan_rvv10_gap_without_spin_orbit_coupling_eV": 1.87, "spin_orbit_coupling_included": true, "bare_ionisation_energy_eV": 6.18, "bare_electron_affinity_eV": 3.84}, "fit": "2 cells of ZnSe(110) on 1 of Gd₃BiO₃(100), with [1-10] along [010], in 46.4 Å² and 96 atoms; the film is strained by +4.5% and −1.4% in the plane and −1.5% along its normal", "values": {"valence_offset_eV": -2.41, "conduction_offset_eV": -0.69, "work_of_separation_J_per_m2": 1.11, "shortest_distance_across_A": 2.0, "interface_dipole_eV": 1.21, "alignment": "a broken gap (type III), with the lower conduction edge in ZnSe and the higher valence edge in Gd₃BiO₃"}, "standard_errors": {"valence_offset_eV": 0.2, "conduction_offset_eV": 0.2, "interface_dipole_eV": 0.2}, "definitions": {"valence_offset_eV": "The film's valence edge less the substrate's.", "conduction_offset_eV": "The film's conduction edge less the substrate's.", "work_of_separation_J_per_m2": "The energy to part the interface into two relaxed slabs, with the film still strained.", "shortest_distance_across_A": "The shortest distance between an atom of the substrate and one of the film.", "interface_dipole_eV": "How far joining raises the film's levels against the substrate's, from where a common vacuum level puts them.", "standard_errors": "Rough allowances for tied endings, a field in a slab, charge in r²SCAN's bands or a semimetal's gap on the k-mesh. They aren't statistical, and leave out the method's own error."}, "search": ["the learned potential PET-MAD, with D3's dispersion, relaxed 32 placings, and has a work of separation of 1.18 J/m² for this one", "Gd₃BiO₃ ends, before relaxing and in one cell of its face, in O, Gd₂Bi at 0.7 Å, GdO at 1.1 Å, O at 1.5 Å", "ZnSe ends, before relaxing and in one cell of its face, in ZnSe, ZnSe at 2.0 Å", "the potential has no spin, and was given Y in place of Gd"], "other_endings": [], "bonding": "shortest distance across 2.00 Å (Zn–O, the film's atom first); contacts within 1.17 times their covalent radii and 0.7 Å of both atoms' shortest: Zn–O 2.2 per nm² at 2.00 Å, Zn–Bi 2.2 per nm² at 2.74 Å, Se–Gd 6.5 per nm² at 2.85–3.49 Å, Zn–Gd 2.2 per nm² at 3.26 Å", "structure": {"cell_A": [[3.935, 0.0, 0.0], [0.0, 11.794, 0.0], [0.0, 0.0, 56.0]], "symbols": "O Bi Gd Gd Gd O O O O Gd Gd Gd Bi O O Bi Gd Gd Gd O O O O Gd Gd Gd Bi O O Bi Gd Gd Gd O O O O Gd Gd Gd Bi O O Bi Gd Gd Gd O O O O Gd Gd Gd Bi O Zn Se Zn Se Zn Se Zn Se Zn Se Zn Se Zn Se Zn Se Zn Se Zn Se Zn Se Zn Se Zn Se Zn Se Zn Se Zn Se Zn Se Zn Se Zn Se Zn Se", "substrate_atoms": 56, "positions_from_the_learned_potential_A": [[3.93, 2.96, 7.46], [1.96, 8.06, 7.68], [3.93, 5.14, 8.09], [3.93, 10.63, 8.14], [1.97, 2.32, 8.27], [1.96, 11.75, 8.42], [1.97, 4.48, 8.79], [3.93, 5.83, 10.19], [3.93, 10.35, 10.35], [3.93, 7.99, 10.5], [1.96, 11.49, 10.83], [1.97, 5.07, 10.98], [0.0, 2.2, 10.96], [1.97, 7.56, 11.56], [1.97, 11.38, 13.03], [3.93, 4.95, 13.69], [1.97, 2.1, 13.71], [1.97, 7.51, 13.8], [0.0, 10.92, 14.07], [3.93, 8.6, 14.16], [0.0, 1.31, 14.49], [1.97, 2.69, 15.9], [1.97, 7.19, 16.23], [1.97, 4.87, 16.32], [3.93, 8.28, 16.6], [3.93, 1.89, 16.69], [1.97, 10.84, 16.71], [0.0, 4.41, 17.36], [3.93, 8.22, 18.82], [1.97, 1.79, 19.48], [0.0, 10.74, 19.5], [0.0, 4.35, 19.59], [1.97, 7.76, 19.86], [1.97, 5.45, 19.95], [1.97, 9.94, 20.29], [3.93, 11.33, 21.69], [0.0, 4.03, 22.03], [0.0, 1.71, 22.12], [1.97, 5.12, 22.39], [1.97, 10.53, 22.48], [0.0, 7.68, 22.5], [1.97, 1.25, 23.16], [1.96, 5.07, 24.63], [3.92, 10.41, 25.24], [1.93, 7.57, 25.29], [1.99, 1.19, 25.36], [3.91, 4.62, 25.66], [0.04, 2.31, 25.77], [3.9, 6.78, 26.07], [1.88, 8.2, 27.45], [2.02, 0.86, 27.65], [1.83, 10.36, 27.97], [0.03, 1.91, 28.1], [3.84, 7.45, 28.22], [2.17, 4.56, 28.39], [3.77, 9.83, 28.89], [1.1, 5.83, 47.9], [3.07, 4.66, 48.54], [3.07, 9.2, 46.52], [1.1, 7.72, 46.43], [1.1, 6.23, 44.45], [3.07, 4.75, 44.5], [3.07, 9.19, 42.52], [1.1, 7.72, 42.52], [1.1, 6.24, 40.55], [3.07, 4.77, 40.55], [3.07, 9.19, 38.59], [1.1, 7.72, 38.59], [1.1, 6.24, 36.62], [3.07, 4.77, 36.62], [3.04, 9.17, 34.69], [1.07, 7.71, 34.64], [1.15, 6.24, 32.69], [3.08, 4.78, 32.66], [3.5, 9.26, 30.85], [1.46, 7.73, 30.75], [1.1, 11.72, 47.9], [3.07, 10.56, 48.54], [3.07, 3.3, 46.52], [1.1, 1.82, 46.43], [1.1, 0.33, 44.45], [3.07, 10.65, 44.5], [3.07, 3.29, 42.52], [1.1, 1.82, 42.52], [1.1, 0.34, 40.55], [3.07, 10.66, 40.55], [3.07, 3.29, 38.59], [1.1, 1.82, 38.59], [1.1, 0.34, 36.62], [3.07, 10.66, 36.62], [3.1, 3.32, 34.66], [1.13, 1.85, 34.67], [1.04, 0.34, 32.79], [3.04, 10.69, 32.72], [2.72, 3.31, 30.77], [0.77, 1.75, 30.82]], "relaxed_positions_A": [[3.93, 2.96, 7.46], [1.96, 8.06, 7.68], [3.93, 5.14, 8.09], [3.93, 10.63, 8.14], [1.97, 2.32, 8.27], [1.96, 11.75, 8.42], [1.97, 4.48, 8.79], [3.93, 5.83, 10.19], [3.93, 10.35, 10.35], [3.93, 7.99, 10.5], [1.96, 11.49, 10.83], [1.97, 5.07, 10.98], [0.0, 2.2, 10.96], [1.97, 7.56, 11.56], [1.97, 11.38, 13.03], [3.93, 4.95, 13.69], [1.97, 2.1, 13.71], [1.97, 7.51, 13.8], [0.0, 10.92, 14.07], [3.93, 8.6, 14.16], [0.0, 1.31, 14.49], [1.97, 2.69, 15.9], [1.97, 7.19, 16.23], [1.97, 4.87, 16.32], [3.93, 8.28, 16.6], [3.93, 1.89, 16.69], [1.97, 10.84, 16.71], [0.0, 4.41, 17.36], [3.93, 8.22, 18.82], [1.97, 1.79, 19.48], [0.0, 10.74, 19.5], [0.0, 4.35, 19.59], [1.97, 7.76, 19.86], [1.97, 5.45, 19.95], [1.97, 9.94, 20.29], [3.93, 11.33, 21.69], [0.0, 4.03, 22.03], [0.0, 1.71, 22.12], [1.97, 5.12, 22.39], [1.97, 10.53, 22.48], [0.0, 7.68, 22.5], [1.97, 1.25, 23.16], [1.97, 5.06, 24.63], [3.92, 10.4, 25.3], [1.94, 7.61, 25.3], [1.99, 1.15, 25.39], [3.93, 4.61, 25.67], [0.03, 2.29, 25.79], [3.91, 6.79, 26.09], [1.89, 8.19, 27.49], [2.01, 0.87, 27.71], [1.83, 10.37, 28.03], [0.03, 1.97, 28.12], [3.85, 7.39, 28.27], [2.07, 4.58, 28.34], [3.78, 9.82, 28.99], [1.1, 5.84, 47.94], [3.07, 4.68, 48.58], [3.07, 9.21, 46.56], [1.1, 7.73, 46.48], [1.1, 6.25, 44.5], [3.07, 4.77, 44.54], [3.07, 9.21, 42.56], [1.1, 7.73, 42.56], [1.1, 6.26, 40.6], [3.07, 4.78, 40.6], [3.07, 9.21, 38.63], [1.1, 7.73, 38.63], [1.1, 6.26, 36.66], [3.07, 4.78, 36.66], [3.02, 9.19, 34.71], [1.06, 7.73, 34.7], [1.15, 6.26, 32.74], [3.09, 4.8, 32.71], [3.53, 9.26, 30.9], [1.51, 7.74, 30.82], [1.1, 11.74, 47.94], [3.07, 10.58, 48.58], [3.07, 3.32, 46.56], [1.1, 1.84, 46.48], [1.1, 0.35, 44.5], [3.07, 10.66, 44.54], [3.07, 3.31, 42.56], [1.1, 1.83, 42.56], [1.1, 0.36, 40.6], [3.07, 10.68, 40.6], [3.07, 3.31, 38.63], [1.1, 1.83, 38.63], [1.1, 0.36, 36.66], [3.07, 10.68, 36.66], [3.11, 3.33, 34.68], [1.14, 1.86, 34.73], [1.03, 0.38, 32.81], [3.04, 10.71, 32.76], [2.64, 3.39, 30.75], [0.72, 1.82, 30.88]], "largest_force_eV_per_A": 0.062}, "notes_on_the_results": {"warnings": ["In r²SCAN's narrower gaps the two crystals' bands overlap, so charge that passes between them may make the offsets too small."]}, "run_times": ["structure search with the learned potential PET-MAD and D3 (96 atoms): 122 s on 16 vCPUs (AMD EPYC).", "r²SCAN+rVV10 potentials and edges of a bulk crystal in our DFT code (14 atoms): 13 s on 16 vCPUs (Intel Xeon).", "HSE06 band edges of a bulk crystal in our DFT code (14 atoms): 165 s on 16 vCPUs (Intel Xeon).", "r²SCAN+rVV10 potentials and edges of a bulk crystal in our DFT code (2 atoms): 5 s on 16 vCPUs (Intel Xeon).", "HSE06 band edges of a bulk crystal in our DFT code (2 atoms): 6 s on 16 vCPUs (AMD EPYC).", "r²SCAN+rVV10 relaxation of a slab in our DFT code, 2 runs (56 to 96 atoms): 154 to 786 s each on 16 vCPUs (AMD EPYC).", "r²SCAN+rVV10 single point of a slab in our DFT code, 2 runs (56 to 96 atoms): 273 to 1,016 s each on 16 vCPUs (Intel Xeon).", "r²SCAN+rVV10 relaxation of a slab in our DFT code (40 atoms): 29 s on 16 vCPUs (Intel Xeon).", "r²SCAN+rVV10 single point of a slab in our DFT code (40 atoms): 35 s on 16 vCPUs (Intel Xeon)."]}